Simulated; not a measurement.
{"material": "P4mm BaTiO₃(100) on I4mm BaSrTi₂O₆(110) [perovskite (100)]", "family": "junctions of semiconductors and insulators", "design": {"substrate": "BaSrTi2O6", "film": "BaTiO3", "fit": 1}, "method": "One abrupt interface between two stoichiometric slabs in vacuum, at 0 K, with the film strained to the substrate. The bulk runs that line the slabs up are on that build too, but HSE06's edges are from an earlier one, and keep the places that they have there against the middle of r²SCAN+rVV10's gap. Indices are on the axes of each space group's standard setting. Each crystal was relaxed beforehand in r²SCAN+rVV10 in VASP. The learned potential PET-MAD ranked its faces and endings, and with D3 chose the arrangement, and but for magnetic metals and some other magnets set the film's thinning and inner displacements and each slab's far face, which DFT at first holds as they are. On earlier builds of our DFT code (PAW, 480 eV, dipole correction), r²SCAN+rVV10 first relaxed up to 6 Å on each side of the interface, and the same atoms of each slab alone, for up to three pairs of endings. The reported pair is the one that then had the highest work of separation less the cost of its two cuts, which is the potential's less what the bare slabs gain in DFT. Our DFT code's own optimiser moved every atom of the film, in the joined cell and alone, and the substrate's outer layers in the joined cell. The bare substrate stayed as it was. Band edges are those of the unstrained bulk crystals in HSE06, plus any spin–orbit shift, lined up by the atoms' potentials in each slab's middle, and followed to the interface along any field there. The spin–orbit shifts of BaSrTi₂O₆ and BaTiO₃ are from r²SCAN in VASP.", "check_against_measurements": {"summary": "The valence offsets were compared with published measurements on 103 pairs, whatever face was measured, and the conduction offsets on 40, many of them derived from measured gaps. They were 0.91 and 0.93 eV off (root mean square). Half of the valence offsets were within 0.38 eV, but 19 missed by over 1 eV, and the worst by 3.9 eV. Sorted afterwards, those with a face that is said to be made neutral by a partly filled plane, or with a warning of a field, did no better than predicting no change, and those with a gap of over 6 eV were about 1.2 eV off. The work and the dipole are unchecked. About a fifth of the library was added after this comparison: most of its magnets, ordered alloys and semimetals, every crystal of over 24 atoms, and those with Pr, Nd or a noble gas.", "properties": {"valence offset": {"bar": "missed, with a mean error in a change of 0.92 eV, against a bar of 0.35 and 1.76 for predicting no change", "least_change_taken_as_resolved": "0.95 eV"}, "conduction offset": {"bar": "missed, with a mean error in a change of 0.70 eV, against a bar of 0.35 and 1.42 for predicting no change", "least_change_taken_as_resolved": "0.95 eV"}}}, "known_limit": "Our DFT code often warns that a k-mesh, which is shifted off Γ, lacks the crystal's symmetry. For 107 bulk crystals with that warning, the HSE06 gaps were within 0.1 eV of VASP's. Its effect on the slabs is untested.", "warnings": ["BaSrTi₂O₆ is a small ordered cell, which stands for a crystal whose mixed atoms are usually disordered. Its gap and band edges may differ from a random one's by a few tenths of an eV.", "Nothing tests how far the two crystals would react in time, or whether this interface could be grown. Other faces, endings or oxygen contents can give very different values."], "caution": "Some of these results are doubtful; see the notes after them.", "substrate": {"formula": "BaSrTi2O6", "space_group": "I4mm", "lattice_lengths_A": [5.577, 5.577, 7.928], "face": "(110)", "cells_in_the_ending": 1, "outer_planes_before_relaxing": "BaSrO₂, Ti₂O₄ at 2.0 Å", "on_the_relaxed_bare_face": "each element's outermost atom lies at a depth of 0.0 Å for Ba, 0.0 Å for O, 0.3 Å for Sr and 1.9 Å for Ti", "hse06_gap_eV": 3.31, "r2scan_rvv10_gap_without_spin_orbit_coupling_eV": 2.23, "spin_orbit_coupling_included": true, "bare_ionisation_energy_eV": 4.15, "bare_electron_affinity_eV": 0.84}, "film": {"formula": "BaTiO3", "space_group": "P4mm", "lattice_lengths_A": [3.976, 3.976, 4.038], "face": "(100)", "cells_in_the_ending": 1, "outer_planes_before_relaxing": "TiO₂, BaO at 2.0 Å", "on_the_relaxed_bare_face": "each element's outermost atom lies at a depth of 0.0 Å for O, 0.1 Å for Ti and 1.9 Å for Ba", "note": "The lattice lengths are the unstrained crystal's, and the bare levels the strained film's.", "hse06_gap_eV": 3.28, "r2scan_rvv10_gap_without_spin_orbit_coupling_eV": 2.21, "spin_orbit_coupling_included": true, "bare_ionisation_energy_eV": 7.4, "bare_electron_affinity_eV": 4.12}, "fit": "2 cells of BaTiO₃(100) on 1 of BaSrTi₂O₆(110), with [011] along [1-11], in 31.3 Å² and 100 atoms; the film is strained by −0.8% and −1.8% in the plane, and started at +2.7% along its normal", "values": {"valence_offset_eV": 0.01, "conduction_offset_eV": -0.01, "work_of_separation_J_per_m2": 2.76, "shortest_distance_across_A": 1.91, "interface_dipole_eV": 3.26, "alignment": "between types I and II, as the two valence edges are nearly level"}, "standard_errors": {}, "definitions": {"valence_offset_eV": "The film's valence edge less the substrate's.", "conduction_offset_eV": "The film's conduction edge less the substrate's.", "work_of_separation_J_per_m2": "The energy to part the interface into two relaxed slabs, with the film still strained.", "shortest_distance_across_A": "The shortest distance between an atom of the substrate and one of the film.", "interface_dipole_eV": "How far joining raises the film's levels against the substrate's, from where a common vacuum level puts them."}, "search": ["the learned potential PET-MAD, with D3's dispersion, relaxed 64 placings of 4 pairs of endings, and has a work of separation of 2.85 J/m² for this one", "BaSrTi₂O₆ ends, before relaxing and in one cell of its face, in BaSrO₂, Ti₂O₄ at 2.0 Å", "BaTiO₃ ends, before relaxing and in one cell of its face, in TiO₂, BaO at 2.0 Å", "BaSrTi₂O₆'s indices are on its ordered cell's axes, and its (110) is the (100) face of its parent perovskite"], "other_endings": ["ranked 0.12 J/m² behind, while the films were nearly rigid, was the pair with BaSrTi₂O₆ ending in Ti₂O₄, BaSrO₂ at 2.0 Å and BaTiO₃ ending in BaO, TiO₂ at 2.0 Å", "ranked 0.27 J/m² behind, while the films were nearly rigid, was the pair with BaSrTi₂O₆ ending in Ti₂O₄, BaSrO₂ at 2.0 Å", "only the first pair of endings had its film freed, so the others' values aren't given"], "bonding": "shortest distance across 1.91 Å (Ti–O, the film's atom first); contacts within 1.17 times their covalent radii and 0.7 Å of both atoms' shortest: Ti–O 6.4 per nm² at 1.91–2.03 Å, O–Sr 12.8 per nm² at 2.75–2.78 Å, O–Ba 12.8 per nm² at 2.78–2.81 Å", "structure": {"cell_A": [[5.592, 0.0, 0.0], [-0.029, 5.591, 0.0], [0.0, 0.0, 51.2]], "symbols": "O Ti Ti O O O Ba Sr O O O Ti Ti O O O Ba Sr O O O Ti Ti O O O Ba Sr O O O Ti Ti O O O Ba Sr O O O Ti Ti O O O Ba Sr O O Ba O Ti O O Ba O Ti O O Ba O Ti O O Ba O Ti O O Ba O Ti O O Ba O Ti O O Ba O Ti O O Ba O Ti O O Ba O Ti O O Ba O Ti O O", "substrate_atoms": 50, "positions_from_the_learned_potential_A": [[1.27, 4.21, 6.66], [2.86, 0.03, 6.77], [0.06, 2.83, 6.77], [4.03, 4.24, 6.67], [1.28, 1.48, 6.67], [4.05, 1.43, 6.66], [5.58, 0.03, 8.57], [2.8, 2.83, 8.49], [5.5, 2.84, 8.63], [2.73, 0.04, 8.63], [4.1, 1.44, 10.6], [0.03, 2.81, 10.62], [2.85, 0.02, 10.62], [1.3, 1.45, 10.62], [4.09, 4.26, 10.6], [1.29, 4.23, 10.61], [2.76, 2.82, 12.57], [5.58, 0.01, 12.57], [2.74, 0.05, 12.57], [5.53, 2.85, 12.57], [1.32, 4.25, 14.54], [2.77, 5.59, 14.54], [-0.01, 2.79, 14.54], [4.11, 4.25, 14.54], [1.33, 1.46, 14.54], [4.13, 1.45, 14.55], [5.57, 0.02, 16.51], [2.77, 2.8, 16.51], [5.52, 2.84, 16.51], [2.75, 0.06, 16.51], [4.13, 1.45, 18.48], [-0.01, 2.79, 18.49], [2.77, 5.59, 18.49], [1.33, 1.46, 18.49], [4.11, 4.25, 18.49], [1.32, 4.25, 18.49], [2.75, 2.81, 20.46], [5.57, 0.0, 20.47], [2.75, 0.05, 20.42], [5.53, 2.86, 20.42], [1.34, 4.26, 22.39], [2.73, 5.56, 22.45], [5.54, 2.76, 22.44], [4.13, 4.27, 22.39], [1.33, 1.45, 22.39], [4.15, 1.47, 22.4], [5.54, 0.02, 24.39], [2.71, 2.81, 24.42], [5.56, 2.84, 24.35], [2.76, 0.05, 24.35], [5.53, 0.05, 44.52], [2.73, 0.04, 44.54], [2.73, 0.05, 42.67], [1.33, 1.44, 42.62], [4.12, 1.45, 42.61], [5.53, 0.06, 40.56], [2.73, 0.04, 40.53], [2.71, 0.1, 38.65], [1.36, 1.41, 38.51], [4.13, 1.41, 38.5], [5.52, 0.06, 36.54], [2.73, 0.03, 36.41], [2.71, 0.1, 34.56], [1.36, 1.41, 34.43], [4.13, 1.41, 34.42], [5.52, 0.06, 32.46], [2.73, 0.03, 32.33], [2.67, 0.06, 30.45], [1.36, 1.42, 30.36], [4.16, 1.43, 30.36], [5.51, 0.04, 28.4], [2.76, 0.04, 28.31], [2.67, 0.04, 26.41], [1.39, 1.44, 26.32], [4.16, 1.45, 26.32], [2.72, 2.85, 44.52], [5.51, 2.84, 44.54], [5.51, 2.85, 42.67], [4.11, 4.24, 42.62], [1.31, 4.24, 42.61], [2.72, 2.86, 40.56], [5.52, 2.84, 40.53], [5.49, 2.9, 38.65], [4.14, 4.21, 38.51], [1.32, 4.21, 38.5], [2.71, 2.86, 36.54], [5.52, 2.83, 36.41], [5.49, 2.9, 34.56], [4.14, 4.21, 34.43], [1.32, 4.21, 34.42], [2.71, 2.86, 32.46], [5.52, 2.83, 32.33], [5.45, 2.86, 30.45], [4.15, 4.21, 30.37], [1.35, 4.23, 30.36], [2.7, 2.84, 28.39], [5.54, 2.83, 28.31], [5.45, 2.84, 26.4], [4.14, 4.2, 26.32], [1.38, 4.22, 26.32]], "relaxed_positions_A": [[1.27, 4.21, 6.66], [2.86, 0.03, 6.77], [0.06, 2.83, 6.77], [4.03, 4.24, 6.67], [1.28, 1.48, 6.67], [4.05, 1.43, 6.66], [5.58, 0.03, 8.57], [2.8, 2.83, 8.49], [5.5, 2.84, 8.63], [2.73, 0.04, 8.63], [4.1, 1.44, 10.6], [0.03, 2.81, 10.62], [2.85, 0.02, 10.62], [1.3, 1.45, 10.62], [4.09, 4.26, 10.6], [1.29, 4.23, 10.61], [2.76, 2.82, 12.57], [5.58, 0.01, 12.57], [2.74, 0.05, 12.57], [5.53, 2.85, 12.57], [1.32, 4.25, 14.54], [2.77, 5.59, 14.54], [-0.01, 2.79, 14.54], [4.11, 4.25, 14.54], [1.33, 1.46, 14.54], [4.13, 1.45, 14.55], [5.57, 0.02, 16.51], [2.77, 2.8, 16.51], [5.52, 2.84, 16.51], [2.75, 0.06, 16.51], [4.13, 1.45, 18.48], [-0.01, 2.79, 18.49], [2.77, 5.59, 18.49], [1.33, 1.46, 18.49], [4.11, 4.25, 18.49], [1.32, 4.25, 18.49], [2.77, 2.82, 20.45], [5.6, 0.01, 20.45], [2.74, 0.05, 20.45], [5.53, 2.85, 20.45], [1.32, 4.24, 22.41], [2.8, 5.61, 22.4], [5.61, 2.81, 22.44], [4.11, 4.25, 22.42], [1.33, 1.45, 22.41], [4.12, 1.44, 22.42], [5.56, 0.03, 24.38], [2.76, 2.83, 24.4], [5.55, 2.83, 24.37], [2.77, 0.04, 24.4], [5.57, 0.04, 44.39], [2.78, 0.03, 44.42], [2.77, 0.04, 42.48], [1.37, 1.43, 42.5], [4.18, 1.43, 42.49], [5.57, 0.04, 40.44], [2.79, 0.03, 40.49], [2.74, 0.07, 38.38], [1.4, 1.41, 38.44], [4.19, 1.42, 38.44], [5.56, 0.05, 36.43], [2.79, 0.02, 36.48], [2.76, 0.09, 34.33], [1.39, 1.4, 34.41], [4.17, 1.4, 34.41], [5.56, 0.05, 32.39], [2.78, 0.03, 32.44], [2.72, 0.06, 30.3], [1.4, 1.41, 30.38], [4.19, 1.42, 30.38], [5.55, 0.04, 28.37], [2.78, 0.03, 28.4], [2.72, 0.05, 26.3], [1.42, 1.43, 26.34], [4.17, 1.44, 26.35], [2.76, 2.83, 44.39], [5.56, 2.83, 44.44], [5.55, 2.84, 42.55], [4.17, 4.21, 42.5], [1.36, 4.22, 42.49], [2.76, 2.84, 40.44], [5.57, 2.82, 40.42], [5.52, 2.87, 38.52], [4.19, 4.2, 38.44], [1.37, 4.21, 38.44], [2.75, 2.84, 36.43], [5.57, 2.82, 36.38], [5.54, 2.89, 34.49], [4.17, 4.19, 34.41], [1.36, 4.2, 34.41], [2.75, 2.85, 32.39], [5.56, 2.82, 32.34], [5.5, 2.86, 30.45], [4.18, 4.21, 30.38], [1.38, 4.22, 30.38], [2.74, 2.84, 28.36], [5.57, 2.83, 28.32], [5.49, 2.85, 26.4], [4.16, 4.2, 26.34], [1.39, 4.22, 26.34]], "largest_force_eV_per_A": 0.04}, "notes_on_the_results": {"warnings": ["Alone, the slab of BaTiO₃ carries a field, by which its bare levels were moved 0.14 eV.", "The film is thin, and has vacuum above it, so one under an electrode could keep more polarisation. Where the cell is wide enough, it may have lost its field by splitting into columns that are polarised in opposite directions, in a pattern that depends on the cell and can differ between the joined cell and the film alone. The comparison with measurements had nearly rigid films, and doesn't test a freed one.", "The pairs of endings were ranked with nearly rigid films, and another could come first if its film were freed too. The standard errors don't allow for that, or for a tie."]}, "run_times": ["structure search with the learned potential PET-MAD and D3 (100 atoms): 294 s on 16 vCPUs (AMD EPYC).", "r²SCAN+rVV10 potentials and edges of a bulk crystal in our DFT code, 2 runs (5 to 10 atoms): 7 to 10 s each on 16 vCPUs (AMD EPYC, Intel Xeon).", "HSE06 band edges of a bulk crystal in our DFT code, 2 runs (5 to 10 atoms): 11 to 14 s each on 16 vCPUs (AMD EPYC, Intel Xeon).", "r²SCAN+rVV10 relaxation of a slab in our DFT code, 3 runs (50 to 100 atoms): 479 to 2,821 s each on 16 vCPUs (Intel Xeon).", "r²SCAN+rVV10 single point of a slab in our DFT code, 3 runs (50 to 100 atoms): 137 to 1,195 s each on 16 vCPUs (Intel Xeon).", "r²SCAN+rVV10 relaxation of a slab in our DFT code, 4 runs (50 to 100 atoms): 45 to 456 s each on 16 vCPUs (AMD EPYC, Intel Xeon).", "r²SCAN+rVV10 single point of a slab in our DFT code, 4 runs (50 to 100 atoms): 19 to 100 s each on 16 vCPUs (AMD EPYC, Intel Xeon).", "r²SCAN+rVV10 single point of a slab in our DFT code, 2 runs (100 atoms): 131 to 286 s each on 16 vCPUs (Intel Xeon).", "r²SCAN+rVV10 single point of a slab in our DFT code, 3 runs (50 atoms): 39 to 204 s each on 8 vCPUs (AMD EPYC, Intel Xeon).", "potentials and band edges of a bulk crystal in our DFT code, in r²SCAN+rVV10, 2 runs (5 to 10 atoms): 9 s each on 16 vCPUs (AMD EPYC).", "r²SCAN+rVV10 relaxation of a slab in our DFT code, by its own optimiser, 2 runs (50 to 100 atoms): 192 to 595 s each on 32 vCPUs (Intel Xeon).", "HSE06 band edges of BaSrTi₂O₆, at listed points and over the zone, in our DFT code (10 atoms): 16 s on 16 vCPUs (AMD EPYC).", "HSE06 band edges of BaTiO₃, at listed points and over the zone, in our DFT code (5 atoms): 11 s on 16 vCPUs (AMD EPYC)."]}